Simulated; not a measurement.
{"series": "Adsorption of the compounds MCl5 on θ-TaN(0001), with a full layer of NH in the places of the next N", "what_changes": "the central atom M", "about": "These values are gathered from the members' own records, and the series may have further members that aren't given here. A pair of members is compared in the methods that have both. The methods disagree on it if two put it in opposite orders, each by more than any stated margin, and it's otherwise too close to tell if one is within that margin. Signs are counted likewise. A percentage is null where the mean size is within the margin. Agreement between methods doesn't show that they're right.", "quantities": [{"quantity": "adsorption energy, in eV", "methods_and_checks": ["Plane-wave PAW DFT, with one adsorbate in a periodic slab's cell. A learned potential proposed the poses, r²SCAN+rVV10 relaxed the best, and the other functionals took its lowest structure, which they relaxed again on metals and left as it was elsewhere, so another form may be lower in them. Each value is for the lowest structure found in which the adsorbate stays whole, counted from the clean slab and the free adsorbate, and is negative for binding. A member that reacted in every start, or in effect in its lowest structure, is missing. Reactions weren't searched for and no barrier was calculated, so a member with no remark on a lower product may be only metastable too. Members can also differ in their cell, as each one's coverage shows, and unlike surfaces in their slab's thickness and in how fully they're ended."], "members": [{"member": "MoCl5", "note": "1.1 per nm²; hydrogen-bonded; counted from a magnetic state of the clean slab, 0.07 eV below its first in r²SCAN+rVV10; its class is unchecked against measurements; its own record has a doubt", "r²SCAN+rVV10": -2.09, "rev-vdW-DF2": -1.58, "vdW-DF2": -1.69}, {"member": "TaCl5", "note": "1.1 per nm²; no bond to the surface; counted from a magnetic state of the clean slab, 0.07 eV below its first in r²SCAN+rVV10; its class is unchecked against measurements", "r²SCAN+rVV10": -0.97, "rev-vdW-DF2": -0.79, "vdW-DF2": -0.84}, {"member": "WCl5", "note": "1.1 per nm²; hydrogen-bonded; counted from a magnetic state of the clean slab, 0.07 eV below its first in r²SCAN+rVV10; its class is unchecked against measurements; its own record has a doubt", "r²SCAN+rVV10": -1.49, "rev-vdW-DF2": -1.17, "vdW-DF2": -1.23}], "agreement": {"margin": 0.05, "all methods": {"on_each_member's_sign": {"agree": 3, "disagree": 0}, "on_each_pair's_order": {"agree": 3, "disagree": 0}}, "rev-vdW-DF2 against r²SCAN+rVV10": {"on_each_member's_sign": {"agree": 3, "disagree": 0}, "on_each_pair's_order": {"agree": 3, "disagree": 0}, "mean_difference": 0.337, "mean_absolute_difference_as_percent_of_the_mean_size": 22.2, "mean_absolute_difference_in_changes_between_members_as_percent_of_their_mean_size": 29.5}, "vdW-DF2 against r²SCAN+rVV10": {"on_each_member's_sign": {"agree": 3, "disagree": 0}, "on_each_pair's_order": {"agree": 3, "disagree": 0}, "mean_difference": 0.263, "mean_absolute_difference_as_percent_of_the_mean_size": 17.4, "mean_absolute_difference_in_changes_between_members_as_percent_of_their_mean_size": 24.1}}}]}